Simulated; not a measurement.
{"formula": "Hf3V4Fe2", "space_group": "P-1", "property": "plasma frequency and Fermi velocity", "method": {"name": "r²SCAN", "program": "The DFT code and BoltzTraP2 26.3.1", "known_error": "In our tests on 28 metals, its plasma frequencies missed the measured ones by 13% in the median and were mostly too high, most of all in the magnets Fe and FeSn, at 1.7 and 2.6 times the measured."}, "notes": ["BoltzTraP2 interpolated the bands from 3044 irreducible k-points. The sums over the Fermi surface are at 300 K, without spin–orbit coupling. The plasma frequency is Drude's, unscreened. All electrons are taken to have one mean free path λ, which isn't calculated. Correlations that make electrons heavier are left out.", "These are the figures of the magnetic order that is given, and can change much with that order.", "The remaining notes are on the crystal's structure and ground state.", "r²SCAN can give a metal moments that are too large, or that the real one lacks, and can choose the wrong order."], "structure": {"cell": {"a": 5.041, "b": 5.058, "c": 12.55, "alpha": 89.21, "beta": 88.73, "gamma": 60.85}, "sites": [["Hf", "2i", 0.0019, 0.4966, 0.1229], ["Hf", "2i", 0.3325, 0.8337, 0.5423], ["Hf", "2i", 0.3344, 0.8366, 0.7934], ["V", "1a", 0, 0, 0], ["V", "1g", 0, 0.5, 0.5], ["V", "2i", 0.1686, 0.1648, 0.3323], ["V", "2i", 0.3325, 0.3353, 0.6673], ["V", "2i", 0.3338, 0.828, 0.1657], ["Fe", "1d", 0.5, 0, 0], ["Fe", "1e", 0.5, 0.5, 0], ["Fe", "2i", 0.167, 0.6647, 0.3322]], "relaxed_in": "r²SCAN", "starting_structure": "a guess, made by putting other elements into another crystal's structure, and relaxing or resizing it with learned potentials"}, "values": {"plasma_frequency_eV": 2.52, "rms_fermi_velocity_1e5_m_per_s": 2.38, "resistivity_times_mean_free_path_1e-16_ohm_m2": 21.5, "lowest_plasma_frequency_eV": 2.18, "highest_plasma_frequency_eV": 2.78, "resistivity_times_mean_free_path_along_best_axis_1e-16_ohm_m2": 17.6, "resistivity_times_mean_free_path_along_worst_axis_1e-16_ohm_m2": 28.5, "spin_polarisation_of_current_percent": -42}, "ground_state": {"method": "r²SCAN", "program": "dft", "energy_above_hull_meV_per_atom": 0, "magnetic_order": "ferrimagnetic", "kind_of_order_is_decided_in_this_method": false}, "notes_on_the_results": {"notes": ["The plasma frequency is 2.78 eV at 8° from [110], 2.57 at 7° from [1−10] and 2.18 along c, with a root mean square of 2.52.", "The resistivity times λ is 17.6 × 10⁻¹⁶ Ω m² at 4° from [110], 21.1 at 6° from [1−10] and 28.5 at 6° from c, with a harmonic mean of 21.5.", "The mean plasma frequency is 1.36 eV for the majority spin and 2.12 eV for the minority spin, which add in squares. In these sums the two spins have 0.42 and 0.25 states per eV and atom, with root-mean-square velocities of 1.61 and 3.29 × 10⁵ m/s. With one relaxation time, the current's spin polarisation is 42%, in favour of the minority spin."]}, "run_times": {"this_property": ["r²SCAN single point with band energies, 17 runs (18 atoms, 360 k-points, spin-polarised): from 2.1 min (bands at 380 k-points) to 8.3 min (bands at 381 k-points) on 16 vCPUs, summing to 85 min.", "BoltzTraP2, band interpolation and Boltzmann transport, 4 runs (18 atoms): from 7 s (29 bands, 136 irreducible k-points) to 77 s (31 bands, 3,044 irreducible k-points) on 4 vCPUs (AMD EPYC), summing to 1.8 min.", "Together these used 23 vCPU-hours."]}}